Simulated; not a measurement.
{"formula": "Zr2At3Br3", "space_group": "P-62m", "property": "orbital make-up of the electronic states", "method": {"name": "r²SCAN+rVV10, with Löwdin's projections of the states", "program": "our DFT code", "known_error": "In our tests on 61 crystals, our DFT code and VASP agreed within 0.05 eV on a centre and 1 point on a share nine times in ten, but another choice of orbitals often changes a share by 10 to 60% of itself, and typically moves a centre by 0.1 eV, or by 0.3 for an early metal's d and 0.7 for a metal's p."}, "notes": ["Our DFT code projects the states on free atoms' orbitals, made orthogonal by Löwdin's method, and our own script averages over energy, so counts and shares are approximate.", "A shell's centre is the mean energy of the middle 80% of its filled states, over all its element's atoms, and its marks are the means around their 10% and 90% points. Its count includes its share of the bonds, so a formally empty shell has one too.", "Energies are from the valence-band top, and states are counted down to −17 eV. A shell may have gaps between its marks, so its centre is a mean and needn't be a level. Weight in a distant band can pull a mark far out, and the centre too.", "The shares of the highest filled and the lowest empty state are means over any states that are degenerate with them. Those within 0.3 eV can differ, since a flatter band nearby can outweigh that state.", "The rest of the states lies in shells that aren't named, such as most elements' outer s, or in no orbital, as between the atoms. Most metals' empty p shells aren't projected on, so their neighbours' counts and shares take in part of that weight.", "These states are calculated without spin–orbit coupling, which would split At 6p and Br 4p.", "The remaining notes are on the crystal's structure and ground state.", "Nearly all the compounds of At from which the hull is built are copies of like elements' compounds, so a missing competing phase is likelier than usual.", "Spin–orbit coupling, left out unless a result names it, is strong in At. In our r²SCAN tests it raised four astatides' formation energies by 0.2 eV per At atom, lowered KAtF₄'s by as much, and narrowed the astatides' gaps by up to 0.9 eV."], "caution": "The crystal's structure or ground state is in some doubt; see the notes after the results.", "structure": {"cell": {"a": 7.294, "c": 6.465}, "sites": [["Zr", "2e", 0, 0, 0.2683], ["At", "3f", 0.339, 0, 0], ["Br", "3g", 0.6939, 0, 0.5]], "relaxed_in": "r²SCAN+rVV10", "starting_structure": "a guess, made by putting other elements into another crystal's structure, with its cell estimated from like compounds, by learned potentials and a fit to DFT's volumes"}, "values": {"filled_shells": {"Zr 4d": {"electrons_per_atom": 2.8, "centre_eV": -3.69, "lower_mark_eV": null, "upper_mark_eV": -0.6}, "At 6p": {"electrons_per_atom": 5.2, "centre_eV": -3.44, "lower_mark_eV": -5.1, "upper_mark_eV": -2.2}, "Br 4p": {"electrons_per_atom": 5.3, "centre_eV": -4.88, "lower_mark_eV": -5.8, "upper_mark_eV": -3.3}}, "shares_within_0.3_eV_of_the_valence_band_top_percent": {"Zr 4d": 78, "At 6p": 10, "Br 4p": 8, "the rest": 3}, "shares_within_0.3_eV_of_the_conduction_band_bottom_percent": {"Zr 4d": 78, "Br 4p": 12, "At 6p": 6, "the rest": 4}, "shares_of_the_highest_filled_state_percent": {"Zr 4d": 78, "At 6p": 11, "Br 4p": 8, "the rest": 3}, "shares_of_the_lowest_empty_state_percent": {"Zr 4d": 75, "Br 4p": 11, "At 6p": 8, "the rest": 6}}, "ground_state": {"method": "r²SCAN+rVV10", "program": "our DFT code", "energy_above_hull_meV_per_atom": 15, "magnetic_order": "none"}, "notes_on_the_results": {"notes": ["Part of Zr 4d lies far down, among the s bands, which pull its lower mark down to −8.8 eV, so that isn't given as a value.", "The remaining notes are on the crystal's structure and ground state.", "In r²SCAN+rVV10, a gap as narrow as this crystal's is often half the real one, or less."]}, "run_times": {"this_property": ["Our DFT code, r²SCAN+rVV10 single point with density of states (8 atoms, 5×5×5 k-mesh, 9×9×9 k-mesh for the density of states): 25 s on 16 vCPUs (Intel Xeon)."]}}